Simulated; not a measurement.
{"series": "Selective deposition: each precursor on a layer of Si(nPr)(OMe)₃ [trimethoxy(propyl)silane] on bare W(110)", "what_changes": "the precursor", "about": "These values are gathered from the members' own records, and the series may have further members that aren't given here. A pair of members is compared in the methods that have both. The methods disagree on it if two put it in opposite orders, each by more than any stated margin, and it's otherwise too close to tell if one is within that margin. Signs are counted likewise. A percentage is null where the mean size is within the margin. Agreement between methods doesn't show that they're right.", "quantities": [{"quantity": "the whole precursor's adsorption energy on the full layer, in eV", "methods_and_checks": ["Plane-wave PAW DFT on slabs in the DFT code. Learned potentials proposed the structures, r²SCAN+rVV10 converged them, and any other method is a single point on those. Energies have no zero-point terms. Each member has the fastest of its searched reactions, by transition-state theory at 250 °C and 10 Pa, so the sort can change along the series. A product can fall back until its by-product leaves, or until a further step uses it up, which is assumed to take a second. An H atom that splits off an arriving molecule on a metal is assumed not to return. The layer is one packing in a small periodic cell, on an ideal slab, and a missing molecule repeats in every cell. A real layer has a range of gaps, and boundaries and dirt, and can spread aside to make room. A co-reactant can also change it, as by hydrolysing a silane's remaining ligands. So these numbers don't say whether a real film grows. No barrier in a layer has been checked against a measurement. Forty cases on layers were searched again, from another seed and with twice the effort. In r²SCAN+rVV10, 76 bound states moved by 0.06 eV on average (5% of the binding), and three were lower by 0.2 to 0.9 eV. 126 reactions' tops moved by 0.15 eV (13% of their mean distance from the gas's level): 12 were lower by 0.2 to 1.3 eV, and 14 higher by 0.2 to 1.0. So the fastest rate at 250 °C moved over a hundredfold on 17 of 75 faces. Both searches share their potentials and their rules for sites, and can miss the same path. These are calculated steps on ideal slabs, and no forecast of whether or where a film grows, even where the methods agree. A rule that we built on such steps called 22 of 50 published cases of selective deposition rightly (44%), where always saying “no selectivity” gets 25."], "members": [{"member": "Hf(MeCp)₂Me(OMe) [methoxo(methyl)bis(methylcyclopentadienyl)hafnium]", "r²SCAN+rVV10": -1.12, "rev-vdW-DF2": -1.01, "optB88-vdW": -1.39}, {"member": "Hf(NEtMe)₄ [tetrakis(ethylmethylamido)hafnium]", "r²SCAN+rVV10": -1.0, "rev-vdW-DF2": -0.86, "optB88-vdW": -1.26}, {"member": "Hf(NMe₂)₄ [tetrakis(dimethylamido)hafnium]", "r²SCAN+rVV10": -0.89, "rev-vdW-DF2": -0.74, "optB88-vdW": -1.1}, {"member": "Hf(OtBu)₄ [tetrakis(tert-butoxo)hafnium]", "r²SCAN+rVV10": -1.07, "rev-vdW-DF2": -0.9, "optB88-vdW": -1.41}, {"member": "HfCl₄ [hafnium tetrachloride]", "r²SCAN+rVV10": -1.98, "rev-vdW-DF2": -1.68, "optB88-vdW": -1.96}, {"member": "HfCp(NMe₂)₃ [(cyclopentadienyl)tris(dimethylamido)hafnium]", "r²SCAN+rVV10": -0.92, "rev-vdW-DF2": -0.82, "optB88-vdW": -1.16}, {"member": "HfI₄ [hafnium tetraiodide]", "r²SCAN+rVV10": -0.72, "rev-vdW-DF2": -0.66, "optB88-vdW": -0.92}, {"member": "Mo(CO)₆ [hexacarbonylmolybdenum]", "r²SCAN+rVV10": -0.63, "rev-vdW-DF2": -0.56, "optB88-vdW": -0.81}, {"member": "Mo(NtBu)₂(NMe₂)₂ [bis(tert-butylimido)bis(dimethylamido)molybdenum]", "r²SCAN+rVV10": -0.9, "rev-vdW-DF2": -0.76, "optB88-vdW": -1.17}, {"member": "Mo(cht)(CO)₃ [tricarbonyl(cycloheptatriene)molybdenum]", "r²SCAN+rVV10": -0.88, "rev-vdW-DF2": -0.77, "optB88-vdW": -1.07}, {"member": "MoF₆ [molybdenum hexafluoride]", "note": "It's held by a transfer of charge, with no bond, and so this depends on its coverage.", "r²SCAN+rVV10": -2.29, "rev-vdW-DF2": -1.9, "optB88-vdW": -2.21}, {"member": "MoOCl₄ [tetrachlorooxomolybdenum]", "note": "It's held by a transfer of charge, with no bond, and so this depends on its coverage.", "r²SCAN+rVV10": -2.86, "rev-vdW-DF2": -2.47, "optB88-vdW": -2.8}, {"member": "MoO₂Cl₂ [dichlorodioxomolybdenum]", "note": "It's held by a transfer of charge, with no bond, and so this depends on its coverage.", "r²SCAN+rVV10": -1.24, "rev-vdW-DF2": -1.04, "optB88-vdW": -1.3}, {"member": "Ru(EtCp)₂ [bis(ethylcyclopentadienyl)ruthenium]", "r²SCAN+rVV10": -1.03, "rev-vdW-DF2": -0.92, "optB88-vdW": -1.3}, {"member": "Ru(tmm)(CO)₃ [tricarbonyl(trimethylenemethane)ruthenium]", "r²SCAN+rVV10": -0.68, "rev-vdW-DF2": -0.58, "optB88-vdW": -0.85}]}, {"quantity": "the energy of the fastest reaction's top on the full layer, from the reactants, in eV"}, {"quantity": "the whole precursor's adsorption energy on the layer with one molecule missing, in eV", "methods_and_checks": ["Plane-wave PAW DFT on slabs in the DFT code. Learned potentials proposed the structures, r²SCAN+rVV10 converged them, and any other method is a single point on those. Energies have no zero-point terms. Each member has the fastest of its searched reactions, by transition-state theory at 250 °C and 10 Pa, so the sort can change along the series. A product can fall back until its by-product leaves, or until a further step uses it up, which is assumed to take a second. An H atom that splits off an arriving molecule on a metal is assumed not to return. The layer is one packing in a small periodic cell, on an ideal slab, and a missing molecule repeats in every cell. A real layer has a range of gaps, and boundaries and dirt, and can spread aside to make room. A co-reactant can also change it, as by hydrolysing a silane's remaining ligands. So these numbers don't say whether a real film grows. No barrier in a layer has been checked against a measurement. Forty cases on layers were searched again, from another seed and with twice the effort. In r²SCAN+rVV10, 76 bound states moved by 0.06 eV on average (5% of the binding), and three were lower by 0.2 to 0.9 eV. 126 reactions' tops moved by 0.15 eV (13% of their mean distance from the gas's level): 12 were lower by 0.2 to 1.3 eV, and 14 higher by 0.2 to 1.0. So the fastest rate at 250 °C moved over a hundredfold on 17 of 75 faces. Both searches share their potentials and their rules for sites, and can miss the same path. These are calculated steps on ideal slabs, and no forecast of whether or where a film grows, even where the methods agree. A rule that we built on such steps called 22 of 50 published cases of selective deposition rightly (44%), where always saying “no selectivity” gets 25."], "members": [{"member": "Hf(MeCp)₂Me(OMe) [methoxo(methyl)bis(methylcyclopentadienyl)hafnium]", "r²SCAN+rVV10": -1.93, "rev-vdW-DF2": -1.55, "optB88-vdW": -1.63}, {"member": "Hf(NEtMe)₄ [tetrakis(ethylmethylamido)hafnium]", "r²SCAN+rVV10": -1.3, "rev-vdW-DF2": -1.09, "optB88-vdW": -1.52}, {"member": "Hf(NMe₂)₄ [tetrakis(dimethylamido)hafnium]", "r²SCAN+rVV10": -1.97, "rev-vdW-DF2": -1.56, "optB88-vdW": -1.9}, {"member": "Hf(OtBu)₄ [tetrakis(tert-butoxo)hafnium]", "r²SCAN+rVV10": -1.29, "rev-vdW-DF2": -1.08, "optB88-vdW": -1.61}, {"member": "HfCl₄ [hafnium tetrachloride]", "r²SCAN+rVV10": -2.69, "rev-vdW-DF2": -2.34, "optB88-vdW": -2.39}, {"member": "HfCp(NMe₂)₃ [(cyclopentadienyl)tris(dimethylamido)hafnium]", "r²SCAN+rVV10": -2.08, "rev-vdW-DF2": -1.69, "optB88-vdW": -1.79}, {"member": "HfI₄ [hafnium tetraiodide]", "r²SCAN+rVV10": -4.64, "rev-vdW-DF2": -4.09, "optB88-vdW": -3.97}, {"member": "Mo(CO)₆ [hexacarbonylmolybdenum]", "r²SCAN+rVV10": -0.8, "rev-vdW-DF2": -0.62, "optB88-vdW": -0.9}, {"member": "Mo(NtBu)₂(NMe₂)₂ [bis(tert-butylimido)bis(dimethylamido)molybdenum]", "r²SCAN+rVV10": -1.95, "rev-vdW-DF2": -1.35, "optB88-vdW": -1.64}, {"member": "Mo(cht)(CO)₃ [tricarbonyl(cycloheptatriene)molybdenum]", "r²SCAN+rVV10": -5.63, "rev-vdW-DF2": -4.95, "optB88-vdW": -4.77}, {"member": "MoF₆ [molybdenum hexafluoride]", "r²SCAN+rVV10": -4.17, "rev-vdW-DF2": -3.26, "optB88-vdW": -3.62}, {"member": "MoOCl₄ [tetrachlorooxomolybdenum]", "r²SCAN+rVV10": -6.55, "rev-vdW-DF2": -5.85, "optB88-vdW": -5.88}, {"member": "MoO₂Cl₂ [dichlorodioxomolybdenum]", "note": "No sound bound state of the whole precursor was found, but a pose reacted as DFT relaxed it."}, {"member": "Ru(EtCp)₂ [bis(ethylcyclopentadienyl)ruthenium]", "r²SCAN+rVV10": -1.87, "rev-vdW-DF2": -1.54, "optB88-vdW": -1.68}, {"member": "Ru(tmm)(CO)₃ [tricarbonyl(trimethylenemethane)ruthenium]", "r²SCAN+rVV10": -4.55, "rev-vdW-DF2": -4.01, "optB88-vdW": -3.86}]}, {"quantity": "the energy of the fastest reaction's top on the layer with one molecule missing, from the reactants, in eV"}]}